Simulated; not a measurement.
{"series": "On NiCl₂(10-14), one Ni atom takes one NH₃ after another", "what_changes": "their number", "about": "These values are gathered from the members' own records, and the series may have further members that aren't given here. A pair of members is compared in the methods that have both. The methods disagree on it if two put it in opposite orders, each by more than any stated margin, and it's otherwise too close to tell if one is within that margin. Signs are counted likewise. A percentage is null where the mean size is within the margin. Agreement between methods doesn't show that they're right.", "quantities": [{"quantity": "the energy to take up the last ligand, in eV", "methods_and_checks": ["A model of a step in thermal atomic layer etching. Materials and reagents are varied systematically, so this pair needn't be a known or workable etch. Each value is the energy of its equation's right side less the left, so a large positive one is a very unfavourable step. What isn't in square brackets is a gas. Each gas is the one written molecule, though some would condense or form dimers, as those of Al and Ga do strongly. Plane-wave PAW DFT, with no zero-point terms. Learned potentials proposed the structures, r²SCAN+rVV10 converged them, and any other method is a single point on those. RPBE has no dispersion term, so can put a state that dispersion binds, as it does a large adsorbed molecule, far too high. This sort of step hasn't been checked against measurements on surfaces. With two or more ligands on the atom, one search alone can miss a far lower form. "], "members": [{"member": "1", "note": "[surface] + NH₃ → [Ni with 1 NH₃].", "r²SCAN+rVV10": -1.27, "HSE06-D3(BJ)": -1.18, "rev-vdW-DF2": -1.14, "RPBE": -0.71, "ωB97M-V": -1.24}, {"member": "2", "note": "[Ni with 1 NH₃] + NH₃ → [Ni with 2 NH₃]. With 2 NH₃, a form with a ligand on a neighbouring atom may lie lower. With 2 NH₃, 1 of the surface's own Cl has gone to a new site, and that state's energy includes this, on which the methods can differ much.", "r²SCAN+rVV10": -0.77, "HSE06-D3(BJ)": -0.72, "rev-vdW-DF2": -0.66, "RPBE": -0.21, "ωB97M-V": -0.72}], "agreement": {"margin": 0.03, "all methods but RPBE": {"on_each_member's_sign": {"agree": 2, "disagree": 0}, "on_each_pair's_order": {"agree": 1, "disagree": 0}}, "all methods": {"on_each_member's_sign": {"agree": 2, "disagree": 0}, "on_each_pair's_order": {"agree": 1, "disagree": 0}}, "HSE06-D3(BJ) against r²SCAN+rVV10": {"on_each_member's_sign": {"agree": 2, "disagree": 0}, "on_each_pair's_order": {"agree": 1, "disagree": 0}, "mean_difference": 0.07, "mean_absolute_difference_as_percent_of_the_mean_size": 6.9, "mean_absolute_difference_in_changes_between_members_as_percent_of_their_mean_size": 8.0}, "rev-vdW-DF2 against r²SCAN+rVV10": {"on_each_member's_sign": {"agree": 2, "disagree": 0}, "on_each_pair's_order": {"agree": 1, "disagree": 0}, "mean_difference": 0.12, "mean_absolute_difference_as_percent_of_the_mean_size": 11.8, "mean_absolute_difference_in_changes_between_members_as_percent_of_their_mean_size": 4.0}, "ωB97M-V against r²SCAN+rVV10": {"on_each_member's_sign": {"agree": 2, "disagree": 0}, "on_each_pair's_order": {"agree": 1, "disagree": 0}, "mean_difference": 0.04, "mean_absolute_difference_as_percent_of_the_mean_size": 3.9, "mean_absolute_difference_in_changes_between_members_as_percent_of_their_mean_size": 4.0}, "RPBE against r²SCAN+rVV10": {"on_each_member's_sign": {"agree": 2, "disagree": 0}, "on_each_pair's_order": {"agree": 1, "disagree": 0}, "mean_difference": 0.56, "mean_absolute_difference_as_percent_of_the_mean_size": 54.9, "mean_absolute_difference_in_changes_between_members_as_percent_of_their_mean_size": 0.0}}}, {"quantity": "the energy for the atom to leave with its ligands, in eV", "methods_and_checks": ["A model of a step in thermal atomic layer etching. Materials and reagents are varied systematically, so this pair needn't be a known or workable etch. Each value is the energy of its equation's right side less the left, so a large positive one is a very unfavourable step. What isn't in square brackets is a gas. Each gas is the one written molecule, though some would condense or form dimers, as those of Al and Ga do strongly. Plane-wave PAW DFT, with no zero-point terms. Learned potentials proposed the structures, r²SCAN+rVV10 converged them, and any other method is a single point on those. RPBE has no dispersion term, so can put a state that dispersion binds, as it does a large adsorbed molecule, far too high. This sort of step hasn't been checked against measurements on surfaces. With two or more ligands on the atom, one search alone can miss a far lower form. "], "members": [{"member": "1", "note": "[Ni with 1 NH₃] → [vacancy] + NiCl₂(NH₃).", "r²SCAN+rVV10": 3.38, "HSE06-D3(BJ)": 3.2, "rev-vdW-DF2": 2.84, "RPBE": 1.25, "ωB97M-V": 3.42}, {"member": "2", "note": "[Ni with 2 NH₃] → [vacancy] + NiCl₂(NH₃)₂. With 2 NH₃, a form with a ligand on a neighbouring atom may lie lower. With 2 NH₃, 1 of the surface's own Cl has gone to a new site, and that state's energy includes this, on which the methods can differ much. In r²SCAN+rVV10 another spin of NiCl₂(NH₃)₂ lies within 0.3 eV, which the other methods didn't calculate and may prefer. The Ni ion's spin changes, on which methods differ much.", "r²SCAN+rVV10": 2.98, "HSE06-D3(BJ)": 2.95, "rev-vdW-DF2": 1.95, "RPBE": 0.46, "ωB97M-V": 3.12}], "agreement": {"margin": 0.03, "all methods but RPBE": {"on_each_member's_sign": {"agree": 2, "disagree": 0}, "on_each_pair's_order": {"agree": 1, "disagree": 0}}, "all methods": {"on_each_member's_sign": {"agree": 2, "disagree": 0}, "on_each_pair's_order": {"agree": 1, "disagree": 0}}, "HSE06-D3(BJ) against r²SCAN+rVV10": {"on_each_member's_sign": {"agree": 2, "disagree": 0}, "on_each_pair's_order": {"agree": 1, "disagree": 0}, "mean_difference": -0.105, "mean_absolute_difference_as_percent_of_the_mean_size": 3.3, "mean_absolute_difference_in_changes_between_members_as_percent_of_their_mean_size": 37.5}, "rev-vdW-DF2 against r²SCAN+rVV10": {"on_each_member's_sign": {"agree": 2, "disagree": 0}, "on_each_pair's_order": {"agree": 1, "disagree": 0}, "mean_difference": -0.785, "mean_absolute_difference_as_percent_of_the_mean_size": 24.7, "mean_absolute_difference_in_changes_between_members_as_percent_of_their_mean_size": 122.5}, "ωB97M-V against r²SCAN+rVV10": {"on_each_member's_sign": {"agree": 2, "disagree": 0}, "on_each_pair's_order": {"agree": 1, "disagree": 0}, "mean_difference": 0.09, "mean_absolute_difference_as_percent_of_the_mean_size": 2.8, "mean_absolute_difference_in_changes_between_members_as_percent_of_their_mean_size": 25.0}, "RPBE against r²SCAN+rVV10": {"on_each_member's_sign": {"agree": 2, "disagree": 0}, "on_each_pair's_order": {"agree": 1, "disagree": 0}, "mean_difference": -2.33, "mean_absolute_difference_as_percent_of_the_mean_size": 73.1, "mean_absolute_difference_in_changes_between_members_as_percent_of_their_mean_size": 97.5}}}, {"quantity": "the energy of the whole removal from this site, in eV", "methods_and_checks": ["A model of a step in thermal atomic layer etching. Materials and reagents are varied systematically, so this pair needn't be a known or workable etch. Each value is the energy of its equation's right side less the left, so a large positive one is a very unfavourable step. What isn't in square brackets is a gas. Each gas is the one written molecule, though some would condense or form dimers, as those of Al and Ga do strongly. Plane-wave PAW DFT, with no zero-point terms. Learned potentials proposed the structures, r²SCAN+rVV10 converged them, and any other method is a single point on those. RPBE has no dispersion term, so can put a state that dispersion binds, as it does a large adsorbed molecule, far too high. This sort of step hasn't been checked against measurements on surfaces. With two or more ligands on the atom, one search alone can miss a far lower form. "], "members": [{"member": "1", "note": "[surface] + NH₃ → [vacancy] + NiCl₂(NH₃).", "r²SCAN+rVV10": 2.11, "HSE06-D3(BJ)": 2.02, "rev-vdW-DF2": 1.7, "RPBE": 0.54, "ωB97M-V": 2.18}, {"member": "2", "note": "[surface] + 2 NH₃ → [vacancy] + NiCl₂(NH₃)₂. In r²SCAN+rVV10 another spin of NiCl₂(NH₃)₂ lies within 0.3 eV, which the other methods didn't calculate and may prefer. The Ni ion's spin changes, on which methods differ much.", "r²SCAN+rVV10": 0.94, "HSE06-D3(BJ)": 1.04, "rev-vdW-DF2": 0.15, "RPBE": -0.45, "ωB97M-V": 1.16}], "agreement": {"margin": 0.03, "all methods but RPBE": {"on_each_member's_sign": {"agree": 2, "disagree": 0}, "on_each_pair's_order": {"agree": 1, "disagree": 0}}, "all methods": {"on_each_member's_sign": {"agree": 1, "disagree": 1}, "on_each_pair's_order": {"agree": 1, "disagree": 0}}, "HSE06-D3(BJ) against r²SCAN+rVV10": {"on_each_member's_sign": {"agree": 2, "disagree": 0}, "on_each_pair's_order": {"agree": 1, "disagree": 0}, "mean_difference": 0.005, "mean_absolute_difference_as_percent_of_the_mean_size": 6.2, "mean_absolute_difference_in_changes_between_members_as_percent_of_their_mean_size": 16.2}, "rev-vdW-DF2 against r²SCAN+rVV10": {"on_each_member's_sign": {"agree": 2, "disagree": 0}, "on_each_pair's_order": {"agree": 1, "disagree": 0}, "mean_difference": -0.6, "mean_absolute_difference_as_percent_of_the_mean_size": 39.3, "mean_absolute_difference_in_changes_between_members_as_percent_of_their_mean_size": 32.5}, "ωB97M-V against r²SCAN+rVV10": {"on_each_member's_sign": {"agree": 2, "disagree": 0}, "on_each_pair's_order": {"agree": 1, "disagree": 0}, "mean_difference": 0.145, "mean_absolute_difference_as_percent_of_the_mean_size": 9.5, "mean_absolute_difference_in_changes_between_members_as_percent_of_their_mean_size": 12.8}, "RPBE against r²SCAN+rVV10": {"on_each_member's_sign": {"agree": 1, "disagree": 1}, "on_each_pair's_order": {"agree": 1, "disagree": 0}, "mean_difference": -1.48, "mean_absolute_difference_as_percent_of_the_mean_size": 97.0, "mean_absolute_difference_in_changes_between_members_as_percent_of_their_mean_size": 15.4}}}, {"quantity": "the energy of the whole removal from the bulk crystal, in eV", "methods_and_checks": ["A model of a step in thermal atomic layer etching. Materials and reagents are varied systematically, so this pair needn't be a known or workable etch. Each value is the energy of its equation's right side less the left, so a large positive one is a very unfavourable step. What isn't in square brackets is a gas. Each gas is the one written molecule, though some would condense or form dimers, as those of Al and Ga do strongly. Plane-wave PAW DFT, with no zero-point terms. Learned potentials proposed the structures, r²SCAN+rVV10 converged them, and any other method is a single point on those. RPBE has no dispersion term, so can put a state that dispersion binds, as it does a large adsorbed molecule, far too high. This sort of step hasn't been checked against measurements on surfaces. With two or more ligands on the atom, one search alone can miss a far lower form. "], "members": [{"member": "1", "note": "[Ni's share of the crystal] + NH₃ → NiCl₂(NH₃).", "r²SCAN+rVV10": 1.3, "HSE06-D3(BJ)": 1.28, "rev-vdW-DF2": 0.99, "RPBE": 0.04, "ωB97M-V": 1.33}, {"member": "2", "note": "[Ni's share of the crystal] + 2 NH₃ → NiCl₂(NH₃)₂. In r²SCAN+rVV10 another spin of NiCl₂(NH₃)₂ lies within 0.3 eV, which the other methods didn't calculate and may prefer. The Ni ion's spin changes, on which methods differ much.", "r²SCAN+rVV10": 0.13, "HSE06-D3(BJ)": 0.3, "rev-vdW-DF2": -0.57, "RPBE": -0.96, "ωB97M-V": 0.32}], "agreement": {"margin": 0.03, "all methods but RPBE": {"on_each_member's_sign": {"agree": 1, "disagree": 1}, "on_each_pair's_order": {"agree": 1, "disagree": 0}}, "all methods": {"on_each_member's_sign": {"agree": 1, "disagree": 1}, "on_each_pair's_order": {"agree": 1, "disagree": 0}}, "HSE06-D3(BJ) against r²SCAN+rVV10": {"on_each_member's_sign": {"agree": 2, "disagree": 0}, "on_each_pair's_order": {"agree": 1, "disagree": 0}, "mean_difference": 0.075, "mean_absolute_difference_as_percent_of_the_mean_size": 13.3, "mean_absolute_difference_in_changes_between_members_as_percent_of_their_mean_size": 16.2}, "rev-vdW-DF2 against r²SCAN+rVV10": {"on_each_member's_sign": {"agree": 1, "disagree": 1}, "on_each_pair's_order": {"agree": 1, "disagree": 0}, "mean_difference": -0.505, "mean_absolute_difference_as_percent_of_the_mean_size": 70.6, "mean_absolute_difference_in_changes_between_members_as_percent_of_their_mean_size": 33.3}, "ωB97M-V against r²SCAN+rVV10": {"on_each_member's_sign": {"agree": 2, "disagree": 0}, "on_each_pair's_order": {"agree": 1, "disagree": 0}, "mean_difference": 0.11, "mean_absolute_difference_as_percent_of_the_mean_size": 15.4, "mean_absolute_difference_in_changes_between_members_as_percent_of_their_mean_size": 13.7}, "RPBE against r²SCAN+rVV10": {"on_each_member's_sign": {"agree": 1, "disagree": 1}, "on_each_pair's_order": {"agree": 1, "disagree": 0}, "mean_difference": -1.17, "mean_absolute_difference_as_percent_of_the_mean_size": 164.3, "mean_absolute_difference_in_changes_between_members_as_percent_of_their_mean_size": 14.5}}}]}